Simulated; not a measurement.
{"material": "Cmcm TiSi₂(021) on Ia-3 Ho₂O₃(110)", "family": "metals on semiconductors and insulators", "design": {"substrate": "Ho2O3", "film": "TiSi2 Cmcm", "fit": 1}, "method": "One abrupt interface between two stoichiometric slabs in vacuum, at 0 K, with the film strained to the substrate. Indices are on the axes of each space group's standard setting. Each crystal was relaxed beforehand in r²SCAN+rVV10 in VASP. The learned potential PET-MAD ranked its faces and endings, and with D3 chose the arrangement, and but for magnetic metals and some other magnets set the film's thinning and inner displacements and each slab's far face, which DFT holds as they are. r²SCAN+rVV10 in our DFT code (PAW, 480 eV, dipole correction) relaxed up to 6 Å on each side of the interface, and the same atoms of each slab alone, for up to three pairs of endings. The values are those of the pair with the highest work of separation less the cost of its two cuts, which is the potential's less what the bare slabs gain in DFT. Band edges are those of the unstrained bulk crystals in HSE06, plus any spin–orbit shift from r²SCAN in VASP, lined up by the atoms' potentials in each slab's middle, and followed to the interface along any field there.", "check_against_measurements": {"summary": "The barriers were compared with published measurements on 249 pairs, whatever face was measured and with a pair's two barriers related by its measured gap, and were 0.45 eV off for electrons and 0.53 for holes (root mean square), with the largest misses on wide gaps. Their differences between two substrates under one metal beat predicting none, though for electrons only narrowly without the gaps of over 5 eV, but those between two metals on one substrate didn't: they were 0.44 eV off against 0.38, though 70% of those measured at 0.2 eV or more had the right sign. The works were compared with those of 62 pairs, mostly from liquid drops on ceramics or glass and then raised by 28% (the median by which the solid metals' calculated surface energies exceed their liquids' measured surface tensions), and were 0.76 J/m² too high on average, most of all on nitrides, SiC and diamond, and their differences were worse than predicting none (1.04 against 0.54 J/m²). The dipole is unchecked. Where two metals' barriers were calculated to differ by 0.65 eV or more, the measured difference was typically a third of that, so a ranking of metals is the calculation's, and may not hold in real contacts. The 25 electron barriers that were calculated at 0.6 eV or less, with 1.5 eV or more for holes, were 0.5 eV too low on average. About a fifth of the library was added after this comparison: most of its magnets, ordered alloys and semimetals, every crystal of over 24 atoms, and those with Pr, Nd or a noble gas. Eleven electron barriers with those metals, seven of them Cr's, were then 0.77 eV off, or 0.43 without Cr on BN, which was 2.2 eV too low. Three more were stopped unfinished.", "properties": {"electron barrier": {"bar": "missed, with an error in a change of substrate of 0.63 eV, against a bar of 0.40 and 1.31 for predicting no change", "least_change_taken_as_resolved": "0.65 eV"}, "hole barrier": {"bar": "missed, with an error in a change of substrate of 0.80 eV, against a bar of 0.40 and 1.71 for predicting no change", "least_change_taken_as_resolved": "0.8 eV"}}, "failed": {"a barrier's change between two metals on one substrate": "an error of 0.44 eV, against a bar of 0.40 and 0.38 for predicting no change", "work of separation": "an error in a change of 1.04 J/m², against a bar of 0.45 and 0.54 for predicting no change"}}, "known_limit": "Against measurements of liquid metals on crystals with a gap, this method's works of separation did worse than predicting no change. They are those of ideal, clean faces, and can be many times the measured ones, above all on diamond, SiC and nitrides. Where our DFT code holds a lanthanide's 4f shell in the core, it uses pslibrary's PAW files with an added f projector. That projector was set by agreement with VASP, so a repeat in VASP isn't wholly independent.", "warnings": ["The 4f electrons of Ho are held in the core, as for a trivalent atom, by pslibrary's PAW files with an added f projector that was set by agreement with VASP.", "Only those faces of Ho₂O₃ that have small cells were tried, so it may have one of lower energy.", "Nothing tests how far the two crystals would react in time, or whether this interface could be grown. Other faces, endings or oxygen contents can give very different values."], "substrate": {"formula": "Ho2O3", "space_group": "Ia-3", "lattice_lengths_A": [10.5, 10.5, 10.5], "face": "(110)", "cells_in_the_ending": 1, "outer_planes_before_relaxing": "HoO₃, Ho₃O₂ at 0.4 Å, O at 0.6 Å, Ho₃O₃ at 2.1 Å", "on_the_relaxed_bare_face": "each element's outermost atom lies at a depth of 0.0 Å for O and 0.2 Å for Ho", "hse06_gap_eV": 5.54, "r2scan_rvv10_gap_without_spin_orbit_coupling_eV": 4.48, "spin_orbit_coupling_included": true, "bare_ionisation_energy_eV": 6.11, "bare_electron_affinity_eV": 0.57}, "film": {"formula": "TiSi2", "space_group": "Cmcm", "lattice_lengths_A": [3.522, 13.501, 3.563], "face": "(021)", "cells_in_the_ending": 1, "outer_planes_before_relaxing": "Si, Si at 0.4 Å, Ti₂ at 1.2 Å, Si at 1.9 Å", "on_the_relaxed_bare_face": "each element's outermost atom lies at a depth of 0.0 Å for Si and 1.0 Å for Ti", "note": "The lattice lengths are the unstrained crystal's, and the bare levels the strained film's.", "bare_work_function_eV": 4.83}, "fit": "3 cells of TiSi₂(021) on 1 of Ho₂O₃(110), with [31-2] along [1-1-1], in 78.0 Å² and 172 atoms; the film is strained by −0.6% and −2.7% in the plane and +0.7% along its normal", "values": {"electron_barrier_eV": 1.35, "hole_barrier_eV": 4.18, "work_of_separation_J_per_m2": 1.47, "shortest_distance_across_A": 1.73, "interface_dipole_eV": 2.9}, "standard_errors": {"work_of_separation_J_per_m2": 0.01, "electron_barrier_eV": 0.11, "hole_barrier_eV": 0.11, "interface_dipole_eV": 0.01, "shortest_distance_across_A": 0.02}, "definitions": {"electron_barrier_eV": "The substrate's conduction edge less the Fermi level.", "hole_barrier_eV": "The Fermi level less the substrate's valence edge.", "work_of_separation_J_per_m2": "The energy to part the interface into two relaxed slabs, with the film still strained.", "shortest_distance_across_A": "The shortest distance between an atom of the substrate and one of the film.", "interface_dipole_eV": "How far joining raises the film's levels against the substrate's, from where a common vacuum level puts them.", "standard_errors": "Rough allowances for tied endings, a field in a slab, charge in r²SCAN's bands or a semimetal's gap on the k-mesh. They aren't statistical, and leave out the method's own error."}, "search": ["the learned potential PET-MAD, with D3's dispersion, relaxed 32 placings of 2 pairs of endings, and has a work of separation of 1.73 J/m² for this one", "Ho₂O₃ ends, before relaxing and in one cell of its face, in HoO₃, Ho₃O₂ at 0.4 Å, O at 0.6 Å, Ho₃O₃ at 2.1 Å", "TiSi₂ ends, before relaxing and in one cell of its face, in Si, Si at 0.4 Å, Ti₂ at 1.2 Å, Si at 1.9 Å", "the potential has no spin, and was given Y in place of Ho"], "other_endings": ["in the same DFT with Ho₂O₃ ending in Ho₃O₃, HoO₃ at 0.4 Å, HoO₃ at 1.9 Å, Ho₃O₂ at 2.2 Å, which ranks 0.02 J/m² behind: electron barrier 1.57 eV, hole barrier 3.97 eV, dipole +2.89 eV and work of separation 1.45 J/m², with a bare ionisation energy of 5.91 eV for Ho₂O₃ and Si–O nearest across (its joined cell's furthest atom, of O, moved 0.59 Å)", "another pair of endings ties with the first, in this ranking or in the potential's alone, so its values could have come first"], "bonding": "shortest distance across 1.73 Å (Si–O, the film's atom first); contacts within 1.17 times their covalent radii and 0.7 Å of both atoms' shortest: Si–O 5.1 per nm² at 1.73–1.89 Å, Si–Ho 5.1 per nm² at 2.90–3.41 Å, Ti–Ho 5.1 per nm² at 3.04–3.60 Å", "structure": {"cell_A": [[9.093, 0.0, 0.0], [-3.031, 8.573, 0.0], [0.0, 0.0, 44.8]], "symbols": "Ho O O O Ho Ho O O O Ho O Ho O O Ho Ho O O Ho O Ho O O O Ho Ho O O O Ho O Ho O O Ho Ho O O Ho O Ho O O O Ho Ho O O O Ho O Ho O O Ho Ho O O Ho O Ho O O O Ho Ho O O O Ho O Ho O O Ho Ho O O Ho O Ho O O O Ho Ho O O O Ho O Ho O O Ho Ho O O Ho O Si Si Ti Ti Si Si Si Si Ti Ti Si Si Si Si Ti Ti Si Si Si Si Ti Ti Si Si Si Si Ti Ti Si Si Si Si Ti Ti Si Si Si Si Ti Ti Si Si Si Si Ti Ti Si Si Si Si Ti Ti Si Si Si Si Ti Ti Si Si Si Si Ti Ti Si Si Si Si Ti Ti Si Si", "substrate_atoms": 100, "positions_from_the_learned_potential_A": [[1.71, 5.08, 7.07], [5.37, 7.93, 7.04], [5.11, 0.79, 7.04], [3.89, 5.1, 7.1], [4.33, 2.9, 7.27], [-1.73, 7.22, 7.3], [6.44, 3.25, 7.43], [2.01, 3.03, 7.36], [-0.45, 5.47, 7.24], [7.25, 1.17, 7.46], [-0.76, 8.49, 8.68], [4.36, 6.54, 8.67], [2.01, 6.33, 8.8], [-0.49, 2.25, 8.96], [-1.49, 4.25, 8.93], [1.49, 8.55, 9.0], [6.55, 6.29, 9.08], [4.0, 2.17, 9.31], [1.67, 2.01, 9.29], [6.75, 0.08, 9.33], [-1.33, 7.34, 10.7], [6.54, 3.22, 10.75], [4.04, 5.57, 10.73], [-0.47, 5.22, 10.83], [1.72, 5.64, 10.93], [7.75, 1.35, 10.91], [2.03, 3.44, 11.0], [0.83, 7.78, 11.07], [0.84, 0.79, 11.09], [4.36, 3.36, 11.15], [3.88, 8.57, 12.48], [7.38, 4.43, 12.56], [-2.31, 6.67, 12.56], [3.75, 1.82, 12.71], [4.55, 6.43, 12.8], [1.52, 2.14, 12.8], [-0.72, 2.46, 12.88], [2.31, 6.19, 13.03], [1.71, 8.43, 13.04], [5.21, 4.29, 13.12], [7.77, 0.93, 14.41], [2.18, 3.49, 14.49], [-0.85, 5.08, 14.5], [0.99, 0.85, 14.58], [-1.71, 7.22, 14.65], [4.35, 2.94, 14.65], [0.47, 7.65, 14.73], [5.07, 7.32, 14.81], [5.59, 1.08, 14.82], [1.32, 5.5, 14.89], [5.34, 4.2, 16.19], [1.32, 2.28, 16.27], [8.1, 2.1, 16.28], [2.56, 6.57, 16.42], [4.55, -0.0, 16.51], [-1.52, 4.29, 16.51], [3.5, 2.0, 16.6], [-2.04, 6.47, 16.74], [4.74, 6.29, 16.75], [0.72, 4.37, 16.83], [4.74, 3.08, 18.12], [0.47, 7.5, 18.2], [0.99, 1.25, 18.21], [5.59, 0.93, 18.29], [7.77, 1.35, 18.37], [1.71, 5.64, 18.37], [5.07, 7.73, 18.44], [6.91, 3.5, 18.52], [3.88, 5.08, 18.53], [-1.71, 7.64, 18.61], [0.82, 4.29, 19.94], [4.35, 0.14, 20.01], [3.74, 2.37, 20.0], [6.79, 6.15, 20.25], [1.5, 2.15, 20.23], [4.55, 6.43, 20.24], [2.34, 6.78, 20.29], [8.35, 1.87, 20.46], [-1.33, 4.16, 20.45], [2.16, 0.0, 20.71], [1.7, 5.28, 21.83], [5.19, 7.71, 22.12], [5.15, 0.82, 22.04], [4.01, 5.17, 22.05], [4.37, 3.0, 22.05], [-1.73, 7.21, 22.24], [6.55, 3.35, 22.16], [2.09, 3.09, 22.23], [-0.49, 5.35, 22.34], [7.37, 1.17, 22.3], [-0.81, 8.51, 24.04], [4.19, 6.57, 23.81], [2.05, 6.69, 23.42], [-0.37, 2.24, 23.54], [-1.41, 4.12, 23.9], [4.53, 0.04, 24.07], [6.39, 5.95, 24.1], [4.06, 2.35, 24.18], [1.62, 2.15, 24.12], [6.79, 0.26, 24.53], [1.1, 2.84, 37.76], [-1.62, 4.77, 37.4], [3.41, 3.35, 36.72], [0.86, 5.16, 36.46], [-1.21, 6.62, 35.87], [1.31, 2.69, 35.44], [-0.5, 3.97, 34.64], [4.15, 2.83, 34.25], [2.1, 4.27, 33.58], [-0.5, 6.12, 33.3], [2.5, 1.85, 32.67], [0.03, 3.6, 32.31], [7.33, 4.86, 31.46], [2.84, 3.76, 31.1], [0.79, 5.2, 30.47], [-1.82, 7.04, 30.21], [1.17, 2.76, 29.55], [-1.25, 4.5, 29.11], [4.05, 2.91, 28.34], [1.56, 4.68, 27.98], [-0.53, 6.15, 27.3], [1.97, 2.19, 27.19], [0.05, 3.71, 26.42], [6.25, 5.81, 25.85], [5.14, 8.56, 37.76], [5.45, 1.91, 37.4], [1.39, 0.49, 36.72], [7.93, 2.3, 36.46], [5.86, 3.76, 35.87], [5.35, 8.41, 35.44], [6.57, 1.11, 34.64], [-0.9, 8.54, 34.25], [0.08, 1.41, 33.58], [6.57, 3.26, 33.3], [-2.55, 7.56, 32.67], [7.1, 0.74, 32.31], [5.31, 2.0, 31.46], [0.81, 0.9, 31.12], [7.85, 2.35, 30.47], [5.27, 4.18, 30.19], [5.22, 8.51, 29.54], [5.84, 1.65, 29.09], [2.0, 0.01, 28.37], [-0.56, 1.85, 27.85], [6.49, 3.37, 27.24], [5.97, 8.0, 27.15], [6.81, 0.81, 26.17], [4.17, 2.75, 25.84], [3.12, 5.7, 37.76], [0.4, 7.63, 37.4], [5.43, 6.21, 36.72], [2.88, 8.01, 36.46], [3.84, 0.9, 35.87], [3.33, 5.55, 35.44], [1.52, 6.83, 34.64], [6.17, 5.68, 34.25], [4.13, 7.13, 33.58], [4.55, 0.4, 33.3], [4.53, 4.71, 32.67], [2.05, 6.46, 32.31], [0.26, 7.72, 31.46], [4.86, 6.62, 31.11], [2.8, 8.07, 30.47], [3.25, 1.32, 30.2], [3.24, 5.65, 29.54], [0.77, 7.33, 29.14], [6.06, 5.79, 28.34], [3.53, 7.59, 27.91], [4.42, 0.41, 27.37], [4.01, 5.09, 27.08], [1.96, 6.5, 26.44], [-0.94, 8.41, 25.86]], "relaxed_positions_A": [[1.71, 5.08, 7.07], [5.37, 7.93, 7.04], [5.11, 0.79, 7.04], [3.89, 5.1, 7.1], [4.33, 2.9, 7.27], [-1.73, 7.22, 7.3], [6.44, 3.25, 7.43], [2.01, 3.03, 7.36], [-0.45, 5.47, 7.24], [7.25, 1.17, 7.46], [-0.76, 8.49, 8.68], [4.36, 6.54, 8.67], [2.01, 6.33, 8.8], [-0.49, 2.25, 8.96], [-1.49, 4.25, 8.93], [1.49, 8.55, 9.0], [6.55, 6.29, 9.08], [4.0, 2.17, 9.31], [1.67, 2.01, 9.29], [6.75, 0.08, 9.33], [-1.33, 7.34, 10.7], [6.54, 3.22, 10.75], [4.04, 5.57, 10.73], [-0.47, 5.22, 10.83], [1.72, 5.64, 10.93], [7.75, 1.35, 10.91], [2.03, 3.44, 11.0], [0.83, 7.78, 11.07], [0.84, 0.79, 11.09], [4.36, 3.36, 11.15], [3.88, 8.57, 12.48], [7.38, 4.43, 12.56], [-2.31, 6.67, 12.56], [3.75, 1.82, 12.71], [4.55, 6.43, 12.8], [1.52, 2.14, 12.8], [-0.72, 2.46, 12.88], [2.31, 6.19, 13.03], [1.71, 8.43, 13.04], [5.21, 4.29, 13.12], [7.77, 0.93, 14.41], [2.18, 3.49, 14.49], [-0.85, 5.08, 14.5], [0.99, 0.85, 14.58], [-1.71, 7.22, 14.65], [4.35, 2.94, 14.65], [0.47, 7.65, 14.73], [5.07, 7.32, 14.81], [5.59, 1.08, 14.82], [1.32, 5.5, 14.89], [5.34, 4.2, 16.19], [1.32, 2.28, 16.27], [8.1, 2.1, 16.28], [2.56, 6.57, 16.42], [4.55, 0.0, 16.51], [-1.52, 4.29, 16.51], [3.5, 2.0, 16.6], [-2.04, 6.47, 16.74], [4.74, 6.29, 16.75], [0.72, 4.37, 16.83], [4.74, 3.08, 18.12], [0.47, 7.5, 18.2], [0.99, 1.25, 18.21], [5.59, 0.93, 18.29], [7.77, 1.35, 18.37], [1.71, 5.64, 18.37], [5.07, 7.73, 18.44], [6.91, 3.5, 18.52], [3.88, 5.08, 18.53], [-1.71, 7.64, 18.61], [0.83, 4.29, 19.89], [4.33, 0.14, 19.99], [3.72, 2.37, 19.95], [6.79, 6.14, 20.2], [1.5, 2.14, 20.23], [4.55, 6.44, 20.23], [2.33, 6.77, 20.24], [8.35, 1.89, 20.41], [-1.31, 4.16, 20.44], [2.16, -0.0, 20.65], [1.72, 5.28, 21.79], [5.19, 7.73, 22.04], [5.15, 0.85, 21.94], [4.01, 5.18, 22.0], [4.37, 3.01, 21.99], [-1.73, 7.2, 22.2], [6.55, 3.35, 22.1], [2.11, 3.09, 22.18], [-0.47, 5.36, 22.27], [7.36, 1.18, 22.25], [-0.8, 8.53, 23.9], [4.2, 6.61, 23.74], [2.09, 6.75, 23.28], [-0.34, 2.27, 23.4], [-1.4, 4.12, 23.81], [4.54, 0.07, 23.96], [6.39, 5.96, 23.98], [4.08, 2.36, 24.07], [1.64, 2.14, 24.06], [6.78, 0.28, 24.35], [1.13, 2.8, 37.69], [-1.6, 4.73, 37.33], [3.43, 3.31, 36.65], [0.88, 5.12, 36.38], [-1.18, 6.58, 35.8], [1.33, 2.65, 35.37], [-0.47, 3.93, 34.57], [4.18, 2.79, 34.17], [2.13, 4.23, 33.5], [-0.48, 6.08, 33.22], [2.53, 1.81, 32.6], [0.05, 3.56, 32.24], [7.36, 4.82, 31.39], [2.86, 3.72, 31.0], [0.79, 5.18, 30.38], [-1.81, 7.0, 30.09], [1.17, 2.74, 29.45], [-1.27, 4.49, 29.02], [4.06, 2.88, 28.21], [1.54, 4.68, 27.84], [-0.57, 6.15, 27.18], [1.95, 2.19, 27.08], [0.03, 3.7, 26.3], [6.26, 5.76, 25.75], [5.17, 8.52, 37.69], [5.47, 1.87, 37.33], [1.41, 0.45, 36.65], [7.95, 2.26, 36.38], [5.89, 3.72, 35.8], [5.38, 8.37, 35.37], [6.6, 1.07, 34.57], [-0.87, 8.5, 34.17], [0.11, 1.37, 33.5], [6.6, 3.22, 33.22], [-2.52, 7.52, 32.6], [7.12, 0.7, 32.24], [5.34, 1.96, 31.39], [0.82, 0.86, 31.01], [7.86, 2.33, 30.39], [5.29, 4.15, 30.08], [5.21, 8.49, 29.4], [5.85, 1.63, 29.0], [2.0, -0.0, 28.26], [-0.58, 1.83, 27.69], [6.48, 3.34, 27.11], [5.95, 7.97, 27.02], [6.87, 0.8, 26.02], [4.2, 2.72, 25.75], [3.15, 5.66, 37.69], [0.42, 7.59, 37.33], [5.46, 6.17, 36.65], [2.9, 7.97, 36.38], [3.87, 0.86, 35.8], [3.36, 5.51, 35.37], [1.55, 6.79, 34.57], [6.2, 5.64, 34.17], [4.15, 7.09, 33.5], [4.57, 0.36, 33.22], [4.55, 4.67, 32.6], [2.07, 6.42, 32.24], [0.29, 7.68, 31.39], [4.88, 6.59, 31.01], [2.81, 8.04, 30.38], [3.27, 1.29, 30.09], [3.24, 5.63, 29.43], [0.77, 7.32, 29.04], [6.05, 5.76, 28.21], [3.52, 7.59, 27.74], [4.42, 0.41, 27.25], [3.98, 5.08, 26.96], [1.94, 6.48, 26.28], [-0.91, 8.4, 25.78]], "largest_force_eV_per_A": 0.064}, "run_times": ["structure search with the learned potential PET-MAD and D3 (172 atoms): 365 s on 16 vCPUs (AMD EPYC).", "r²SCAN+rVV10 potentials and edges of a bulk crystal in our DFT code (40 atoms): 13 s on 16 vCPUs (Intel Xeon).", "HSE06 band edges of a bulk crystal in our DFT code (40 atoms): 229 s on 60 vCPUs (Intel Xeon).", "r²SCAN+rVV10 relaxation of a slab in our DFT code, 5 runs (72 to 172 atoms): 63 to 814 s each on 16 vCPUs (Intel Xeon).", "r²SCAN+rVV10 single point of a slab in our DFT code, 5 runs (72 to 172 atoms): 86 to 614 s each on 16 vCPUs (AMD EPYC, Intel Xeon)."]}